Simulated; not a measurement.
{"formula": "Nb3AtBr7", "space_group": "P3m1", "property": "magnetic ground state among collinear orders", "method": {"name": "r²SCAN+rVV10", "program": "dft", "known_error": "On insulators without a U in our tests, it told rightly whether a magnet has a net moment or is an antiferromagnet in 124 of 135, missed measured ordered moments by 0.4 μB on average, and gave an order to 9 of 22 that really have none."}, "notes": ["The moments are spins alone, and a site's is that within a sphere whose radius is about 0.4 of its atom's shortest bond.", "The values with spin–orbit coupling rest on a further run, with no atom moved and the spins started along c. All the others leave it out.", "Nearly all the compounds of At from which the hull is built are copies of like elements' compounds, so a missing competing phase is likelier than usual.", "Spin–orbit coupling, left out unless a result names it, is strong in At. In our r²SCAN tests it raised four astatides' formation energies by 0.2 eV per At atom, lowered KAtF₄'s by as much, and narrowed the astatides' gaps by up to 0.9 eV."], "caution": "Some of these results are doubtful; see the notes after them.", "structure": {"cell": {"a": 7.153, "c": 7.057}, "sites": [["Nb", "3d", 0.1348, 0.8652, 0], ["At", "1a", 0, 0, 0.323], ["Br", "1b", "1/3", "2/3", 0.7963], ["Br", "3d", 0.502, 0.498, 0.1997], ["Br", "3d", 0.8325, 0.1675, 0.7532]], "relaxed_in": "r²SCAN+rVV10", "starting_structure": "a guess, made by putting other elements into another crystal's structure, with its cell estimated from like compounds, by learned potentials and a fit to DFT's volumes"}, "values": {"magnetic_order": "antiferromagnetic", "kind_of_order_is_decided_in_this_method": true, "net_moment_μB_per_formula_unit": 0.0, "site_moments_μB": {"Nb": [0.18, -0.18]}, "with_spin_orbit": {"sizes_of_spin_moments_μB": {"Nb": 0.18}}, "without_it_on_the_same_k_points": {"sizes_of_spin_moments_μB": {"Nb": 0.18}}, "list_of_orders": [{"order": "the ground state's order (spins opposed in none of the Nb–Nb pairs at 4.26 Å and all at 7.06 Å)", "energy_meV_per_magnetic_atom": -3.2}, {"order": "spins opposed in 2/3 of the Nb–Nb pairs at 4.26 Å and all at 7.06 Å", "energy_meV_per_magnetic_atom": -2.0}, {"order": "parallel spins", "energy_meV_per_magnetic_atom": 0}, {"order": "spins opposed in 2/3 of the Nb–Nb pairs at 4.26 Å and none at 7.06 Å", "energy_meV_per_magnetic_atom": 1.2}]}, "ground_state": {"method": "r²SCAN+rVV10", "program": "dft", "energy_above_hull_meV_per_atom": 14}, "notes_on_the_results": {"notes": ["By their coarse meshes of k-points, the list's energies can be several meV off.", "Two compounds that might be among its lowest competing phases, Nb₆At₁₁ (structure by analogy, space group Pccn, with 68 atoms in its primitive cell) and Nb₁₂At₂₁Br (structure by analogy, space group Pcc2, with 68 atoms in its primitive cell), went uncalculated, so the energy above the hull may be too low.", "Spins are parallel out to 6.23 Å, and opposed in all of the Nb–Nb pairs at 7.06 Å and in none at 7.15 Å. The spins form alternating (001) layers, 7.1 Å apart.", "This is the lowest state found from nine collinear starts. The list's distances and energies, per Nb, are from rougher runs with fewer k-points, on the structure relaxed from parallel spins. With the two compared states relaxed and with the full k-points, this state lies 3.3 meV per Nb below parallel spins. The list leaves out the state without moments, which lies at +33.", "Where a spin is spread over several atoms, as here, the gap in r²SCAN+rVV10 was typically about half of HSE06's in our tests."]}}